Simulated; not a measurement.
{"formula": "BaPdAl", "space_group": "P2_13", "property": "plasma frequency and Fermi velocity", "method": {"name": "r²SCAN", "program": "The DFT code and BoltzTraP2 26.3.1", "known_error": "In our tests on 28 metals, its plasma frequencies missed the measured ones by 13% in the median and were mostly too high, most of all in the magnets Fe and FeSn, at 1.7 and 2.6 times the measured."}, "notes": ["BoltzTraP2 interpolated the bands from 680 irreducible k-points. The sums over the Fermi surface are at 300 K, without spin–orbit coupling. The plasma frequency is Drude's, unscreened. All electrons are taken to have one mean free path λ, which isn't calculated. Correlations that make electrons heavier are left out."], "caution": "The crystal's structure or ground state is in some doubt; see the notes after the results.", "structure": {"cell": {"a": 6.931}, "sites": [["Ba", "4a", 0.0946, 0.0946, 0.0946], ["Pd", "4a", 0.8373, 0.8373, 0.8373], ["Al", "4a", 0.399, 0.399, 0.399]], "relaxed_in": "r²SCAN", "starting_structure": "a guess, made by putting other elements into another crystal's structure, and relaxing or resizing it with learned potentials"}, "values": {"plasma_frequency_eV": 3.01, "rms_fermi_velocity_1e5_m_per_s": 3.91, "resistivity_times_mean_free_path_1e-16_ohm_m2": 23.2}, "ground_state": {"method": "r²SCAN", "program": "dft", "energy_above_hull_meV_per_atom": 2, "magnetic_order": "none"}, "notes_on_the_results": {"notes": ["On their own k-mesh, these sums have 0.63 states per eV and atom at the Fermi level.", "The remaining notes are on the crystal's structure and ground state.", "Only estimates put some other structures of this formula higher, so one may still be lower. They rest partly on a stored DFT result in the DFT code's r²SCAN+rVV10, shifted by a fit to the scale of the DFT code's r²SCAN, and partly on a structure that a learned potential relaxed, and DFT didn't."]}, "run_times": {"this_property": ["r²SCAN single point with band energies (12 atoms, 128 k-points, bands at 22 k-points): 25 s on 4 vCPUs (AMD EPYC).", "r²SCAN single point with band energies, 8 runs (12 atoms, 128 k-points): from 13 s (bands at 48 k-points) to 63 s (bands at 680 k-points) on 16 vCPUs (AMD EPYC), summing to 4.4 min.", "BoltzTraP2, band interpolation and Boltzmann transport, 5 runs (12 atoms, 6 bands): from 3 s (22 irreducible k-points) to 6 s (680 irreducible k-points) on 4 vCPUs (AMD EPYC), summing to 19 s.", "Together these used 74 vCPU-minutes."]}}